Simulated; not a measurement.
{"material": "F-43m ZnTe(110) on F-43m SiC(110)", "family": "junctions of semiconductors and insulators", "design": {"substrate": "SiC", "film": "ZnTe", "fit": 1}, "method": "One abrupt interface between two stoichiometric slabs in vacuum, at 0 K, with the film strained to the substrate. Indices are on the axes of each space group's standard setting. Each crystal was relaxed beforehand in r²SCAN+rVV10 in VASP. The learned potential PET-MAD ranked its faces and endings, and with D3 chose the arrangement, and but for magnetic metals and some other magnets set the film's thinning and inner displacements and each slab's far face, which DFT holds as they are. r²SCAN+rVV10 in our DFT code (PAW, 480 eV, dipole correction) relaxed up to 6 Å on each side of the interface, and the same atoms of each slab alone, for up to three pairs of endings. The values are those of the pair with the highest work of separation less the cost of its two cuts, which is the potential's less what the bare slabs gain in DFT. Band edges are those of the unstrained bulk crystals in HSE06, plus any spin–orbit shift from r²SCAN in VASP, lined up by the atoms' potentials in each slab's middle, and followed to the interface along any field there.", "check_against_measurements": {"summary": "The valence offsets were compared with published measurements on 103 pairs, whatever face was measured, and the conduction offsets on 40, many of them derived from measured gaps. They were 0.91 and 0.93 eV off (root mean square). Half of the valence offsets were within 0.38 eV, but 19 missed by over 1 eV, and the worst by 3.9 eV. Sorted afterwards, those with a face that is said to be made neutral by a partly filled plane, or with a warning of a field, did no better than predicting no change, and those with a gap of over 6 eV were about 1.2 eV off. The work and the dipole are unchecked. About a fifth of the library was added after this comparison: most of its magnets, ordered alloys and semimetals, every crystal of over 24 atoms, and those with Pr, Nd or a noble gas.", "properties": {"valence offset": {"bar": "missed, with a mean error in a change of 0.92 eV, against a bar of 0.35 and 1.76 for predicting no change", "least_change_taken_as_resolved": "0.95 eV"}, "conduction offset": {"bar": "missed, with a mean error in a change of 0.70 eV, against a bar of 0.35 and 1.42 for predicting no change", "least_change_taken_as_resolved": "0.95 eV"}}}, "known_limit": "Our DFT code often warns that a k-mesh, which is shifted off Γ, lacks the crystal's symmetry. For 107 bulk crystals with that warning, the HSE06 gaps were within 0.1 eV of VASP's. Its effect on the slabs is untested.", "warnings": ["Nothing tests how far the two crystals would react in time, or whether this interface could be grown. Other faces, endings or oxygen contents can give very different values."], "substrate": {"formula": "SiC", "space_group": "F-43m", "lattice_lengths_A": [4.35, 4.35, 4.35], "face": "(110)", "cells_in_the_ending": 1, "outer_planes_before_relaxing": "SiC, SiC at 1.5 Å", "on_the_relaxed_bare_face": "each element's outermost atom lies at a depth of 0.0 Å for C and 0.2 Å for Si", "hse06_gap_eV": 2.22, "r2scan_rvv10_gap_without_spin_orbit_coupling_eV": 1.68, "spin_orbit_coupling_included": false, "bare_ionisation_energy_eV": 6.72, "bare_electron_affinity_eV": 4.49}, "film": {"formula": "ZnTe", "space_group": "F-43m", "lattice_lengths_A": [6.085, 6.085, 6.085], "face": "(110)", "cells_in_the_ending": 1, "outer_planes_before_relaxing": "ZnTe, ZnTe at 2.2 Å", "on_the_relaxed_bare_face": "each element's outermost atom lies at a depth of 0.0 Å for Te and 0.7 Å for Zn", "note": "The lattice lengths are the unstrained crystal's, and the bare levels the strained film's.", "hse06_gap_eV": 2.03, "r2scan_rvv10_gap_without_spin_orbit_coupling_eV": 1.83, "spin_orbit_coupling_included": true, "bare_ionisation_energy_eV": 5.37, "bare_electron_affinity_eV": 3.34}, "fit": "1 cell of ZnTe(110) on 2 of SiC(110), with [1-10] along [001], in 26.8 Å² and 66 atoms; the film is strained by +1.1% and +1.1% in the plane and −0.6% along its normal", "values": {"valence_offset_eV": 0.98, "conduction_offset_eV": 0.79, "work_of_separation_J_per_m2": 1.29, "shortest_distance_across_A": 2.04, "interface_dipole_eV": -0.37, "alignment": "staggered (type II), with the lower conduction edge in SiC and the higher valence edge in ZnTe"}, "standard_errors": {}, "definitions": {"valence_offset_eV": "The film's valence edge less the substrate's.", "conduction_offset_eV": "The film's conduction edge less the substrate's.", "work_of_separation_J_per_m2": "The energy to part the interface into two relaxed slabs, with the film still strained.", "shortest_distance_across_A": "The shortest distance between an atom of the substrate and one of the film.", "interface_dipole_eV": "How far joining raises the film's levels against the substrate's, from where a common vacuum level puts them."}, "search": ["the learned potential PET-MAD, with D3's dispersion, relaxed 32 placings, and has a work of separation of 1.34 J/m² for this one", "SiC ends, before relaxing and in one cell of its face, in SiC, SiC at 1.5 Å", "ZnTe ends, before relaxing and in one cell of its face, in ZnTe, ZnTe at 2.2 Å"], "other_endings": [], "bonding": "shortest distance across 2.04 Å (Zn–C, the film's atom first); contacts within 1.17 times their covalent radii and 0.7 Å of both atoms' shortest: Zn–C 3.7 per nm² at 2.04 Å, Te–Si 3.7 per nm² at 2.56 Å", "structure": {"cell_A": [[0.0, 4.35, 0.0], [-6.152, 0.0, 0.0], [0.0, 0.0, 50.4]], "symbols": "Si C Si C Si C Si C Si C Si C Si C Si C Si C Si C Si C Si C Si C Si C Si C Si C Si C Si C Si C Si C Si C Si C Si C Si C Zn Te Zn Te Zn Te Zn Te Zn Te Zn Te Zn Te Zn Te Zn Te", "substrate_atoms": 48, "positions_from_the_learned_potential_A": [[-1.54, 1.95, 7.35], [-3.08, 1.13, 7.12], [-3.08, 0.0, 8.59], [-1.54, 3.29, 8.62], [-1.54, 2.17, 10.19], [-3.08, 1.08, 10.17], [-3.08, 0.0, 11.71], [-1.54, 3.27, 11.71], [-1.54, 2.18, 13.25], [-3.08, 1.09, 13.25], [-3.08, 0.0, 14.78], [-1.54, 3.26, 14.78], [-1.54, 2.18, 16.32], [-3.08, 1.09, 16.32], [-3.08, 0.0, 17.86], [-1.54, 3.26, 17.86], [-1.54, 2.18, 19.4], [-3.08, 1.09, 19.4], [-3.08, 4.35, 20.94], [-1.54, 3.26, 20.95], [-1.55, 2.16, 22.5], [-3.08, 1.1, 22.5], [-3.11, 4.27, 23.96], [-1.53, 3.3, 24.0], [-4.62, 1.95, 7.35], [-0.0, 1.13, 7.12], [-0.0, 0.0, 8.59], [-4.62, 3.29, 8.62], [-4.62, 2.17, 10.19], [-0.0, 1.08, 10.17], [-0.0, 0.0, 11.71], [-4.62, 3.27, 11.71], [-4.61, 2.18, 13.25], [0.0, 1.09, 13.25], [-6.15, 0.0, 14.78], [-4.61, 3.26, 14.78], [-4.61, 2.18, 16.32], [-6.15, 1.09, 16.32], [-6.15, 0.0, 17.86], [-4.61, 3.26, 17.86], [-4.61, 2.18, 19.39], [-0.0, 1.09, 19.39], [-6.15, 4.35, 20.9], [-4.61, 3.26, 20.93], [-4.61, 2.18, 22.5], [-0.0, 1.12, 22.46], [-6.12, 4.12, 23.7], [-4.61, 3.28, 23.95], [-2.03, 2.95, 42.57], [-3.25, 0.78, 43.28], [-4.63, 0.78, 41.05], [-0.01, 2.95, 40.96], [-1.58, 2.94, 38.82], [-3.1, 0.77, 38.86], [-4.65, 0.76, 36.71], [-0.01, 2.94, 36.71], [-1.57, 2.94, 34.58], [-3.09, 0.76, 34.58], [-4.65, 0.76, 32.44], [-0.01, 2.94, 32.44], [-1.55, 2.94, 30.29], [-3.07, 0.77, 30.33], [-4.72, 0.76, 28.3], [-6.14, 2.94, 28.15], [-1.47, 2.88, 25.99], [-2.95, 0.79, 26.35]], "relaxed_positions_A": [[-1.54, 1.95, 7.35], [-3.08, 1.13, 7.12], [-3.08, 0.0, 8.59], [-1.54, 3.29, 8.62], [-1.54, 2.17, 10.19], [-3.08, 1.08, 10.17], [-3.08, 0.0, 11.71], [-1.54, 3.27, 11.71], [-1.54, 2.18, 13.25], [-3.08, 1.09, 13.25], [-3.08, 0.0, 14.78], [-1.54, 3.26, 14.78], [-1.54, 2.18, 16.32], [-3.08, 1.09, 16.32], [-3.08, 0.0, 17.86], [-1.54, 3.26, 17.86], [-1.54, 2.18, 19.41], [-3.07, 1.09, 19.41], [-3.08, 4.35, 20.95], [-1.54, 3.26, 20.95], [-1.54, 2.17, 22.51], [-3.08, 1.1, 22.51], [-3.12, 4.27, 23.97], [-1.53, 3.3, 24.02], [-4.62, 1.95, 7.35], [-0.0, 1.13, 7.12], [-0.0, 0.0, 8.59], [-4.62, 3.29, 8.62], [-4.62, 2.17, 10.19], [-0.0, 1.08, 10.17], [-0.0, 0.0, 11.71], [-4.62, 3.27, 11.71], [-4.61, 2.18, 13.25], [0.0, 1.09, 13.25], [-6.15, 0.0, 14.78], [-4.61, 3.26, 14.78], [-4.61, 2.18, 16.32], [-6.15, 1.09, 16.32], [-6.15, 0.0, 17.86], [-4.61, 3.26, 17.86], [-4.61, 2.18, 19.4], [-0.0, 1.09, 19.4], [-6.15, 4.34, 20.92], [-4.61, 3.25, 20.93], [-4.61, 2.18, 22.52], [-0.0, 1.11, 22.47], [-6.12, 4.14, 23.74], [-4.63, 3.26, 23.99], [-2.04, 2.94, 42.61], [-3.25, 0.77, 43.32], [-4.64, 0.77, 41.09], [-0.02, 2.94, 40.99], [-1.59, 2.93, 38.86], [-3.11, 0.76, 38.9], [-4.65, 0.75, 36.75], [-0.02, 2.93, 36.75], [-1.58, 2.93, 34.61], [-3.1, 0.75, 34.61], [-4.65, 0.75, 32.47], [-0.02, 2.93, 32.47], [-1.57, 2.92, 30.31], [-3.08, 0.74, 30.37], [-4.73, 0.73, 28.32], [-6.16, 2.9, 28.18], [-1.49, 2.82, 26.0], [-2.97, 0.74, 26.39]], "largest_force_eV_per_A": 0.053}, "run_times": ["structure search with the learned potential PET-MAD and D3 (66 atoms): 222 s on 16 vCPUs (AMD EPYC).", "r²SCAN+rVV10 potentials and edges of a bulk crystal in our DFT code, 2 runs (2 atoms): 4 to 6 s each on 16 vCPUs (AMD EPYC, Intel Xeon).", "HSE06 band edges of a bulk crystal in our DFT code, 2 runs (2 atoms): 8 to 26 s each on 16 vCPUs (Intel Xeon).", "r²SCAN+rVV10 relaxation of a slab in our DFT code, 3 runs (18 to 66 atoms): 19 to 129 s each on 16 vCPUs (AMD EPYC, Intel Xeon).", "r²SCAN+rVV10 single point of a slab in our DFT code, 3 runs (18 to 66 atoms): 10 to 61 s each on 16 vCPUs (AMD EPYC)."]}